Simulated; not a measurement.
{"formula": "Ba4ZrSe6", "space_group": "R-3c", "property": "effective masses", "method": {"name": "r²SCAN+rVV10 without spin–orbit coupling or phonons, as the bare bands' conductivity masses, averaged over each edge's carriers at 300 K", "program": "The DFT code and BoltzTraP2 26.3.1", "known_error": "In our tests against HSE06 with spin–orbit coupling, r²SCAN's mean masses were 8% off for the electrons of 12 semiconductors and 13% off for the holes of nine, which were mostly too light."}, "notes": ["A carrier's mass is the harmonic mean over directions.", "The distance to the next band is the least at one k-point, among the states within 0.1 eV of the edge.", "Spin–orbit coupling splits a degenerate valence top, and can make the holes' density-of-states mass lighter.", "Coordinates of k are in the reciprocal axes of the conventional cell.", "The remaining notes are on the crystal's structure and ground state.", "The gap in r²SCAN+rVV10 is typically 20 to 30% too narrow, by our tests."], "values": {"electron_mass_mₑ": 1.6, "electron_masses_by_direction_mₑ": {"in the ab plane": 12, "along c": 0.58}, "electron_density_of_states_mass_mₑ": 6.0, "effective_density_of_conduction_states_at_300_K_per_cm3": 3.7e+20, "conduction_bottom_at": "zone-boundary point k = (0, 0.5, 1)", "distance_to_the_next_conduction_band_eV": 0.04, "hole_mass_mₑ": 2.1, "hole_masses_by_direction_mₑ": {"in the ab plane": 2.1, "along c": 2.0}, "hole_density_of_states_mass_mₑ": 3.4, "effective_density_of_valence_states_at_300_K_per_cm3": 1.6e+20, "valence_top_at": "Γ", "distance_to_the_next_valence_band_eV": 0.0}, "structure": {"cell": {"a": 12.453, "c": 15.517}, "sites": [["Ba", "6a", 0, 0, 0.25], ["Ba", "18e", 0.3748, 0, 0.25], ["Zr", "6b", 0, 0, 0], ["Se", "36f", 0.0282, 0.1907, 0.3985]], "relaxed_in": "r²SCAN+rVV10", "starting_structure": "a guess, made by putting other elements into another crystal's structure, and relaxing or resizing it with learned potentials"}, "ground_state": {"method": "r²SCAN+rVV10", "program": "dft", "energy_above_hull_meV_per_atom": 0, "magnetic_order": "none"}, "notes_on_the_results": {"notes": ["Two bands meet at the valence top, to within 5 meV."]}, "run_times": {"this_property": ["r²SCAN+rVV10 single point with band energies, 6 runs (22 atoms, 3×3×3 k-mesh): from 11 s (bands at 16 k-points) to 79 s (bands at 320 k-points) on 16 vCPUs (AMD EPYC), summing to 5.7 min.", "BoltzTraP2, band interpolation and Boltzmann transport (22 atoms, 10 bands, 609 irreducible k-points): 8 s on 4 vCPUs (AMD EPYC).", "Together these used 91 vCPU-minutes."]}}